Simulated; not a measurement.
{"formula": "Sr2AgAl7", "space_group": "P4mm", "property": "plasma frequency and Fermi velocity", "method": {"name": "r²SCAN", "program": "The DFT code and BoltzTraP2 26.3.1", "known_error": "In our tests on 28 metals, its plasma frequencies missed the measured ones by 13% in the median and were mostly too high, most of all in the magnets Fe and FeSn, at 1.7 and 2.6 times the measured."}, "notes": ["BoltzTraP2 interpolated the bands from 243 irreducible k-points. The sums over the Fermi surface are at 300 K, without spin–orbit coupling. The plasma frequency is Drude's, unscreened. All electrons are taken to have one mean free path λ, which isn't calculated. Correlations that make electrons heavier are left out."], "caution": "The crystal's structure or ground state is in some doubt; see the notes after the results.", "structure": {"cell": {"a": 4.331, "c": 11.661}, "sites": [["Sr", "1a", 0, 0, 0], ["Sr", "1b", 0.5, 0.5, 0.4996], ["Ag", "1a", 0, 0, 0.3835], ["Al", "1a", 0, 0, 0.6098], ["Al", "1b", 0.5, 0.5, 0.1126], ["Al", "1b", 0.5, 0.5, 0.8855], ["Al", "2c", 0.5, 0, 0.2494], ["Al", "2c", 0.5, 0, 0.7492]], "relaxed_in": "r²SCAN", "starting_structure": "a guess, made by putting other elements into another crystal's structure, and relaxing or resizing it with learned potentials"}, "values": {"plasma_frequency_eV": 3.97, "rms_fermi_velocity_1e5_m_per_s": 7.64, "resistivity_times_mean_free_path_1e-16_ohm_m2": 25.5, "lowest_plasma_frequency_eV": 1.35, "highest_plasma_frequency_eV": 4.77, "resistivity_times_mean_free_path_along_best_axis_1e-16_ohm_m2": 18.0, "resistivity_times_mean_free_path_along_worst_axis_1e-16_ohm_m2": 150}, "ground_state": {"method": "r²SCAN", "program": "dft", "energy_above_hull_meV_per_atom": 0, "magnetic_order": "none"}, "notes_on_the_results": {"notes": ["The plasma frequency is 4.77 eV in the ab plane and 1.35 along c, with a root mean square of 3.97. On their own k-mesh, these sums have 0.23 states per eV and atom at the Fermi level.", "The resistivity times λ is 18.0 × 10⁻¹⁶ Ω m² in the ab plane and 150 along c, with a harmonic mean of 25.5.", "The remaining notes are on the crystal's structure and ground state.", "Learned potentials relaxed some other structures of this formula and put them higher, and DFT didn't calculate them, so one may still be lower."]}, "run_times": {"this_property": ["r²SCAN single point with band energies (10 atoms, 196 k-points, bands at 45 k-points): 16 s on 4 vCPUs (AMD EPYC).", "r²SCAN single point with band energies, 4 runs (10 atoms, 196 k-points): from 9 s (bands at 105 k-points) to 16 s (bands at 320 k-points) on 16 vCPUs (AMD EPYC), summing to 47 s.", "BoltzTraP2, band interpolation and Boltzmann transport, 3 runs (10 atoms, 6 bands): from 4 s (45 irreducible k-points) to 6 s (243 irreducible k-points) on 4 vCPUs (AMD EPYC), summing to 15 s.", "Together these used 15 vCPU-minutes."]}}